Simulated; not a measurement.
{"property": "nucleation of a metal on a surface: a small cluster, flat against heaped", "metal": "Ni", "atoms": 2, "substrate": "monolayer MoSe₂", "series": ["Ni clusters on monolayer MoSe₂, by the number of atoms", "Clusters of 2 atoms on monolayer MoSe₂, by the metal", "Clusters of 2 Ni atoms, by the substrate"], "slab": "It's one free-standing layer. Its cell has 48 atoms.", "method": "Plane-wave PAW DFT, with a dipole correction, a 2×2 k-mesh and 0.03 eV of Gaussian smearing, from which the energies are extrapolated to none. r²SCAN+rVV10 (cutoff 510 eV) chose the structures. PBEsol (420 eV) and rev-vdW-DF2 (420 eV) relaxed those again wherever they give a value, with no wider search. Each of these has its own lattice constant. HSE06+D3(BJ) (420 eV) gives single points on r²SCAN+rVV10's structures. In the DFT code each final energy had a search for lower electronic states with collinear spins, which doesn't try every magnetic order. There is no spin–orbit, zero-point or thermal term, and no vibrations were calculated. The free atom is in each method's lowest state, which needn't be the real atom's.", "search": "The learned potentials PET-MAD-S v1.6.0 and PET-OMat-S v1.0.0 (with D3) and a third one relaxed 350 random, grown and altered starts, and any that split or came within 4.3 Å of its periodic image was dropped. r²SCAN+rVV10 at 450 eV on a 1×1 k-mesh shifted off Γ began to relax 18 of their low structures, and went on with 6, of which 4 had the full settings. A potential also chose some of the relaxations' steps, but every structure here ends on DFT's own forces (at most 0.06 eV/Å, or 0.08 in the other relaxed methods).", "definitions": "A cluster is heaped if an atom sits on top of others, or stands over 1.2 Å above one and clearly further from the slab, so an upright one counts. Any other is called flat, and can be tilted, puckered or even three-dimensional. Either may be a saddle. One under which a bond of the slab has parted counts apart, as reacted. Reactions, alloying and defects weren't searched for. But for their difference, the energies are of the lower of flat and heaped, and a positive binding is a gain.", "known_errors": "This method missed our own marks against measurements. In r²SCAN+rVV10, dimers' binding on metals had a median error of 47% (0.09 eV; always guessing the measured median gives 34%), too strong in 6 of 14, with the right sign in 10 of 11 changes over 0.1 eV. Lone atoms' binding, nearly all on metals, had a median error of 26% (0.53 eV; always guessing the measured median gives 15%), too strong in 21 of 26, with the right sign in 48 of 62 changes over 0.1 eV. Whether the flat cluster of six is the lower gave the observed wetting in 50 of 59 pairs, and wrongly said 'wets' in 9 and 'does not wet' in 0, while guessing that metals alone are wetted gets 50. No nitride, silica or passivated face was among these. A search of twice the effort from another seed, on 25 random pairs of this sort, ended over 0.1 eV lower for 8 of 129 structures and as much higher for 1 (by at most 1.2 eV, or 11% of that one's binding against free atoms). It found 6 forms that the first hadn't, and missed 3. With a denser mesh (and a metal one layer thicker) or a wider sheet, the binding per atom of 12 clusters of four against free atoms moved by at most 0.09 eV (2%). Heaped less flat moved by at most 0.11 eV (10% of its mean size), but for one case whose new search missed the lowest heap, by 2.0 eV.", "doubts": ["Some of these results are doubtful; see the notes after them."], "energies_eV": {"heaped less flat, for the whole cluster (positive if flat is lower)": {"r²SCAN+rVV10": 0.91, "PBEsol": 1.67, "rev-vdW-DF2": 1.16, "HSE06+D3(BJ)": 0.32}, "binding per atom, against lone adatoms": {"r²SCAN+rVV10": -0.06, "PBEsol": -0.03, "rev-vdW-DF2": -0.06, "HSE06+D3(BJ)": -0.18}, "binding of the last atom, against a lone adatom": {"r²SCAN+rVV10": -0.12, "PBEsol": -0.07, "rev-vdW-DF2": -0.12, "HSE06+D3(BJ)": -0.36}, "energy per atom over the bulk metal": {"r²SCAN+rVV10": 2.07, "PBEsol": 1.9, "rev-vdW-DF2": 1.93}, "binding per atom, against free atoms": {"r²SCAN+rVV10": 2.78, "PBEsol": 3.56, "rev-vdW-DF2": 2.95, "HSE06+D3(BJ)": 1.94}}, "agreement_on_the_sign": {"heaped less flat, for the whole cluster (positive if flat is lower)": "all 4 methods agree", "binding per atom, against lone adatoms": "too close to tell, as a value is within 0.04 eV of zero"}, "reacted_over_the_lowest_intact_in_r²SCAN+rVV10_eV": -0.15, "structures_in_r²SCAN+rVV10": {"surface_cell_ang": [[13.22, 0.0], [6.61, 11.44]], "flat": {"shape": "a line", "raised_atoms": 0, "distances_between_neighbours_ang": [2.32], "each_atom's_nearest_in_the_slab_ang": ["Se 2.13, Se 2.17, Se 2.17", "Se 2.18, Se 2.30, Se 2.30"], "heights_over_the_clean_slab's_highest_atom_but_H_ang": [0.36, 1.08], "largest_move_of_a_slab_atom_but_H_ang": 0.36, "bader_charge_e": 0.27, "atoms'_Hirshfeld_moments_muB": [0.0, 0.0], "moment_of_the_cell_muB": 0.0, "highest_filled_and_lowest_empty_level_on_the_mesh_from_the_vacuum_eV": [-4.92, -3.8], "binding_within_the_cluster_lifted_off_and_frozen_eV": 1.93, "binding_of_that_frozen_cluster_to_the_slab_eV": 3.63, "distance_to_its_periodic_image_ang": 11.4, "atoms_from_its_middle_ang": ["Ni 0.95 -0.55 -0.36", "Ni -0.95 0.55 0.36"], "nearest_slab_atoms_ang": ["Se 2.79 -1.61 -0.60", "Se 0.92 1.62 -0.44", "Se -0.94 -1.61 -0.45", "Se -2.61 1.51 -0.68", "Mo -0.81 0.47 -2.24", "Mo 0.94 -2.44 -2.31", "Mo 2.59 0.40 -2.31"]}, "heaped": {"shape": "a line", "raised_atoms": 1, "distances_between_neighbours_ang": [2.17], "each_atom's_nearest_in_the_slab_ang": ["Se 3.79", "Se 2.27, Se 2.27, Se 2.27"], "heights_over_the_clean_slab's_highest_atom_but_H_ang": [3.28, 1.11], "largest_move_of_a_slab_atom_but_H_ang": 0.13, "bader_charge_e": 0.17, "atoms'_Hirshfeld_moments_muB": [1.6, 0.4], "moment_of_the_cell_muB": 2.0, "highest_filled_and_lowest_empty_level_on_the_mesh_from_the_vacuum_eV": [-4.92, -4.16], "binding_within_the_cluster_lifted_off_and_frozen_eV": 2.09, "binding_of_that_frozen_cluster_to_the_slab_eV": 2.56, "distance_to_its_periodic_image_ang": 13.2, "atoms_from_its_middle_ang": ["Ni 0.00 0.00 1.08", "Ni 0.00 0.00 -1.08"], "nearest_slab_atoms_ang": ["Se -1.74 1.01 -2.13", "Se 0.00 -2.02 -2.13", "Se 1.75 1.01 -2.13", "Mo 0.00 0.00 -3.77"]}, "reacted": {"shape": "a line", "distances_between_neighbours_ang": [2.59], "each_atom's_nearest_in_the_slab_ang": ["Se 2.23, Se 2.26, Se 2.33, Mo 2.34, Mo 2.48", "Se 2.23, Se 2.26, Mo 2.33, Se 2.33, Mo 2.47"], "heights_over_the_clean_slab's_highest_atom_but_H_ang": [-0.24, -0.26], "slab_bonds_parted": {"Mo–Se": 1}, "largest_move_of_a_slab_atom_but_H_ang": 0.87, "bader_charge_e": 0.0, "atoms'_Hirshfeld_moments_muB": [0.0, 0.0], "moment_of_the_cell_muB": 0.0, "highest_filled_and_lowest_empty_level_on_the_mesh_from_the_vacuum_eV": [-4.99, -4.2], "distance_to_its_periodic_image_ang": 10.6, "atoms_from_its_middle_ang": ["Ni -1.29 0.00 0.01", "Ni 1.29 0.00 -0.01"], "nearest_slab_atoms_ang": ["Se 0.00 -1.64 0.77", "Se -1.74 2.18 0.36", "Se 1.74 2.18 0.36", "Mo 0.00 1.34 -1.40", "Se -3.39 -0.96 0.34", "Se 3.39 -0.96 0.35", "Mo 1.67 -2.10 -1.25", "Mo -1.67 -2.10 -1.25", "Mo 3.34 1.04 -1.34", "Mo -3.34 1.04 -1.34", "Se 0.00 -0.89 -2.74"]}}, "states_in_HSE06+D3(BJ)": {"flat": {"moment_of_the_cell_muB": 0.0, "highest_filled_and_lowest_empty_level_on_the_mesh_from_the_vacuum_eV": [-5.26, -3.54]}, "heaped": {"moment_of_the_cell_muB": 2.0, "highest_filled_and_lowest_empty_level_on_the_mesh_from_the_vacuum_eV": [-5.0, -3.61]}, "clean slab": {"band_edges_from_the_vacuum_on_a_3x3_mesh_through_Gamma_eV": [-5.72, -3.81]}, "D3's_part_of_heaped_less_flat_which_can_jump_with_coordination_eV": 0.24}, "lone_adatom": {"binding_against_the_free_atom_eV": {"r²SCAN+rVV10": 2.84, "PBEsol": 3.59, "rev-vdW-DF2": 3.01, "HSE06+D3(BJ)": 2.12}, "in_r²SCAN+rVV10": {"each_atom's_nearest_in_the_slab_ang": ["Se 2.21, Se 2.21, Se 2.21"], "heights_over_the_clean_slab's_highest_atom_but_H_ang": [0.96], "largest_move_of_a_slab_atom_but_H_ang": 0.13, "bader_charge_e": 0.25, "atoms'_Hirshfeld_moments_muB": [0.0], "moment_of_the_cell_muB": 0.0, "highest_filled_and_lowest_empty_level_on_the_mesh_from_the_vacuum_eV": [-5.26, -3.68]}}, "free_atom's_unpaired_electrons": {"r²SCAN+rVV10": 2.0, "PBEsol": 2.0, "rev-vdW-DF2": 2.0, "HSE06+D3(BJ)": 2.0}, "bulk_metal_cohesive_energy_eV": {"r²SCAN+rVV10": 4.85, "PBEsol": 5.46, "rev-vdW-DF2": 4.88}, "clean_slab_in_r²SCAN+rVV10": {"band_edges_from_the_vacuum_on_a_3x3_mesh_through_Gamma_eV": [-5.58, -4.01]}, "notes_on_the_results": {"doubts": ["With 2 Ni a reacted structure lies lower in r²SCAN+rVV10, so the intact ones that the energies use are only metastable.", "The program questioned the state or energy of the free atom in rev-vdW-DF2 (unfinished_search)."]}, "run_times": ["relaxations with a learned potential, and not DFT, 6 runs (49 to 50 atoms): 1 to 8 s each on one shared H100.", "search for a cluster's structures on the learned potential PET-MAD-S v1.6.0, 2 runs (49 to 50 atoms): 90 to 150 s each on 8 vCPUs (AMD EPYC, Intel Xeon).", "search for a cluster's structures on the learned potential PET-OMat-S v1.0.0, 2 runs (49 to 50 atoms): 58 to 183 s each on 8 vCPUs (AMD EPYC, Intel Xeon).", "r²SCAN+rVV10 points of a first look at a cluster, in the DFT code, 11 runs (49 to 50 atoms): 155 to 1,082 s each on 8 vCPUs (AMD EPYC, AMD EPYC 9755, Intel Xeon).", "r²SCAN+rVV10 points of a first look at a cluster (first steps chosen on PET-MAD-S v1.6.0, corrected to them), in the DFT code, 6 runs (49 to 50 atoms): 158 to 435 s each on 8 vCPUs (AMD EPYC 9755, Intel Xeon).", "r²SCAN+rVV10 points of a first look at a cluster (first steps chosen on PET-OMat-S v1.0.0, corrected to them), in the DFT code, 7 runs (49 to 50 atoms): 129 to 729 s each on 8 vCPUs (AMD EPYC, AMD EPYC 9755, Intel Xeon).", "r²SCAN+rVV10 points that relax a cluster, in the DFT code, 3 runs (49 to 50 atoms): 76 to 181 s each on 8 vCPUs (AMD EPYC 9755, Intel Xeon).", "r²SCAN+rVV10 points that relax a cluster (first steps chosen on PET-MAD-S v1.6.0, corrected to them), in the DFT code, 4 runs (49 to 50 atoms): 69 to 181 s each on 8 vCPUs (AMD EPYC, AMD EPYC 9755, Intel Xeon).", "r²SCAN+rVV10 points that relax a cluster (first steps chosen on PET-OMat-S v1.0.0, corrected to them), in the DFT code (50 atoms): 1,031 s on 8 vCPUs (Intel Xeon).", "r²SCAN+rVV10 points that relax a cluster, with the search for lower states, in the DFT code, 2 runs (49 to 50 atoms): 356 to 1,154 s each on 16 vCPUs (AMD EPYC, Intel Xeon Platinum 8259CL).", "r²SCAN+rVV10 points that relax a cluster, with the search for lower states (first steps chosen on PET-MAD-S v1.6.0, corrected to them), in the DFT code, 3 runs (50 atoms): 473 to 1,131 s each on 16 vCPUs (AMD EPYC, Intel Xeon).", "PBEsol points that relax a cluster, with the search for lower states (first steps chosen on PET-MAD-S v1.6.0, corrected to them), in the DFT code, 2 runs (50 atoms): 156 to 617 s each on 16 vCPUs (Intel Xeon).", "rev-vdW-DF2 points that relax a cluster, with the search for lower states (first steps chosen on PET-MAD-S v1.6.0, corrected to them), in the DFT code, 2 runs (50 atoms): 194 to 352 s each on 16 vCPUs (AMD EPYC, Intel Xeon).", "HSE06+D3(BJ) single point of a cluster on its slab, with the search for lower states, in the DFT code, 3 runs (49 to 50 atoms): 72 to 177 s each on one H100.", "r²SCAN+rVV10 single points of a cluster lifted off its slab, with the search for lower states, in the DFT code, 2 runs (2 atoms): 219 to 293 s each on 8 vCPUs (AMD EPYC, Intel Xeon).", "r²SCAN+rVV10 scan of a sheet's lattice constant in the DFT code (3 atoms): 17 s on 8 vCPUs (AMD EPYC).", "r²SCAN+rVV10 relaxation of a clean slab (48 atoms): 261 s on 16 vCPUs (AMD EPYC).", "test of whether clusters break a slab's bonds, on the learned potential PET-MAD-S v1.6.0 (52 atoms): 70 s on 4 vCPUs (Intel Xeon).", "test of whether clusters break a slab's bonds, on the learned potential PET-OMat-S v1.0.0 (52 atoms): 63 s on 4 vCPUs (Intel Xeon).", "drawing of a cluster's random starts, 14 runs (49 to 54 atoms): 2 to 5 s each on 4 vCPUs (AMD EPYC, Intel Xeon).", "PBEsol scan of a sheet's lattice constant in the DFT code (3 atoms): 14 s on 8 vCPUs (AMD EPYC).", "PBEsol relaxation of a clean slab, 2 runs (48 atoms): 10 to 59 s each on 16 vCPUs (AMD EPYC).", "PBEsol points that relax a cluster, with the search for lower states, in the DFT code (49 atoms): 131 s on 16 vCPUs (AMD EPYC 9755).", "rev-vdW-DF2 scan of a sheet's lattice constant in the DFT code (3 atoms): 22 s on 8 vCPUs (AMD EPYC).", "rev-vdW-DF2 relaxation of a clean slab, 2 runs (48 atoms): 15 to 73 s each on 16 vCPUs (AMD EPYC).", "rev-vdW-DF2 points that relax a cluster, with the search for lower states, in the DFT code (49 atoms): 162 s on 16 vCPUs (AMD EPYC 9755).", "r²SCAN+rVV10 single point of a clean slab, with the search for lower states, in the DFT code (48 atoms): 848 s on 16 vCPUs (Intel Xeon).", "r²SCAN+rVV10 states of a free atom in the DFT code (1 atoms): 150 s on 8 vCPUs (AMD EPYC).", "r²SCAN+rVV10 relaxation of a bulk metal in the DFT code (1 atoms): 9 s on 8 vCPUs (AMD EPYC).", "r²SCAN+rVV10 single point of a clean slab, for its band edges, in the DFT code (48 atoms): 8 s on one H100.", "PBEsol single point of a clean slab, with the search for lower states, in the DFT code (48 atoms): 48 s on 16 vCPUs (AMD EPYC).", "PBEsol states of a free atom in the DFT code (1 atoms): 58 s on 8 vCPUs (AMD EPYC).", "PBEsol relaxation of a bulk metal in the DFT code (1 atoms): 9 s on 8 vCPUs (AMD EPYC).", "rev-vdW-DF2 single point of a clean slab, with the search for lower states, in the DFT code (48 atoms): 58 s on 16 vCPUs (AMD EPYC).", "rev-vdW-DF2 states of a free atom in the DFT code (1 atoms): 288 s on 8 vCPUs (AMD EPYC).", "rev-vdW-DF2 relaxation of a bulk metal in the DFT code (1 atoms): 9 s on 8 vCPUs (AMD EPYC).", "HSE06+D3(BJ) single point of a clean slab, with the search for lower states, in the DFT code (48 atoms): 37 s on one H200.", "HSE06+D3(BJ) states of a free atom in the DFT code (1 atoms): 130 s on 8 vCPUs (AMD EPYC).", "HSE06+D3(BJ) single point of a clean slab, for its band edges, in the DFT code (48 atoms): 8 s on one H200."]}